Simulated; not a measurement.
{"film": "amorphous In–W oxide (In:W = 14:1)", "defect": "an oxygen vacancy", "series": "Oxygen vacancies in amorphous In–W oxide (In:W = 14:1), from site to site", "method": "Plane-wave PAW DFT in our DFT code, at the one k-point (¼, ¼, ¼) and at the film's own fixed lattice. r²SCAN found the structures, with the middle of a smooth cutoff at 330 eV in the searches and then at 540 eV. HSE06, DD-PBE0 and HISS are single points at those structures, at 510 eV. DD-PBE0 has 1/ε∞ = 0.24 of exact exchange, by the film's calculated ε∞, and HISS is a double range-separated hybrid. An even number of electrons was relaxed without spin, and then tested for a lower magnetic state in r²SCAN, but in the hybrids' single points only at saddles with a narrow gap, and where W has about a fifth or more of r²SCAN's highest filled level. \"HSE06, relaxed\" is no single point, but has each structure converged again in HSE06. At each charge DFT relaxed starting structures about the site, and for a full shell that stayed there a learned potential proposed more. The lowest form at the site was taken, which needn't be the lowest in the cell. Where hops were searched, it then settled, step by step, into any lower minimum that it reaches with its electrons kept, either over less than 0.2 eV or, if that minimum is no hop away, by a way no higher than its lowest hop. Values are for the settled form unless they say otherwise. No search was made for single electrons on one or two W ions, which r²SCAN may not hold. A vacancy lies at that O site of the perfect film which is left over when all O are matched to those by the least movement, so it can move while trapped electrons stay on some of the same metals. An ionised one often settles at another site, and its main level then includes that move. Annealing, which wasn't done, would let an ionised one find lower sites and the glass close up further about it, and so raise its levels. Where no other start held two electrons, some moved metals or an O by 1 to 3 Å to make room for them, and how fast such a form arises is unknown. A hop moves an O or H by over 1.5 Å to another site, or changes what an H is bonded to. It keeps any trapped electrons at every minimum and saddle on its way, and in r²SCAN has a barrier back of at least 0.15 eV. Its barrier is r²SCAN's highest saddle over the start, with no zero-point energy or correction for images. Where it has several, those within 0.1 eV of that one were tested too, and some lower ones, as where its prefactor is large. Its rate adds the waiting time over any of them that lengthens the wait by a quarter or more in some method. An untested one may still be the slowest. A rate is along that one way, and counts no time in any minimum but the start. A hop's end may fall further. A single hop may be undone, so these aren't the activation energies of diffusion. Climbing-image nudged elastic bands (NEBs) ran towards the likeliest neighbouring minima. A saddle was sought at each hump, and any that converged was relaxed down both sides, until saddles, or NEBs with no hump, joined the two ends, or a few rounds had run. The lowest hops found are given, with each sort of end in turn. Rates are from harmonic transition-state theory with quantum modes and no thermal expansion, times Skodje and Truhlar's tunnelling factor for a parabolic barrier. A prefactor is one saddle's rate divided by exp(−barrier/kT), so it includes the zero-point energy, which the barrier leaves out. Every method's rate has r²SCAN's prefactor, in which any other mode within 15 cm⁻¹ of zero counts as 15. The modes are the whole cell's, at the lower cutoff. Structures and charges are r²SCAN's. A metal counts as bonded to O and to H within 2.65 and 2.45 Å for In and 2.55 and 2.25 Å for W. A bond to O is broken or made if it passes that by 0.15 Å on both sides. Coordinates are in Å from the O, the vacant site, the H or the middle of two H.", "film's_making": "The film is modelled by 6 cubic and periodic cells of 156 atoms, with no surface and no hydrogen of their own. They're fully oxidised (In at +3, W at +6), so no cation dopes them, and they have no carriers. A learned potential cooled each from a melt, at 30 K/ps from 1,900 to 700 K, at no pressure. Its cations began mixed at random, and cells so small can't show whether they would separate. 1 more of this film's cells was dropped for beginning to crystallise. r²SCAN relaxed the cells to zero pressure, though a cube keeps a shear stress, mostly of 1 to 2 GPa, and aged them: it put a vacancy (neutral, and +2) or a proton at each O, or a hydride beside each metal atom, relaxed, undid that and relaxed again, and kept forms that were over 0.04 eV lower with no O–O or metal–metal bond. A wider search can still find lower ones. A sputtered or ALD film isn't made so, and its structure may differ.", "known_errors": "A random sample of defects was repeated, across some tens of amorphous oxides of In or Sn with various other cations. At the same structures, 55 r²SCAN barriers differed in VASP by 0.04 eV (root mean square; 5% of their mean). Against the RPA at the same structures, 227 barriers differed by 14% of their mean in r²SCAN, 8% in HSE06, 7% in DD-PBE0 and 18% in HISS (root mean squares). On average r²SCAN's were 7% lower, and HISS's 7% higher. The following tests are of the same methods in amorphous In–Ga–Zn oxides, and not in this film. At 34 sites r²SCAN's search was repeated with twice the effort and another seed. Of their 50 lowest barriers, 37 stayed within 0.05 eV. The rest moved by a median of 24%, and three several-fold, mostly as the defect began in another form. At the full cutoff and with opposite finite differences, 12 hops' r²SCAN prefactors moved by 0.08 of a decade (root mean square; 20%), but the harmonic approximation itself wasn't tested. Converged again in cells eight times as large, in r²SCAN at the lower cutoff, 61 barriers moved by 0.10 eV (root mean square; 12% of their mean), and most where the defect rearranges the film widely. Nine more had saddles whose filled level lay over r²SCAN's conduction edge or within 0.3 eV of it, and at least four of those ionised. Even with their electrons kept at the defect, the nine fell by 25% on average (17% in HSE06 at those structures), and two by over 75%. ", "lab_check": "Nothing that this method gives for defects in this film has been checked against measurements. Against six measured amorphous oxides with Sn or Mg, HSE06's gaps were on average 31% too narrow, and HISS's and DD-PBE0's 12 and 15% off (root mean squares). What follows is of the same method in oxides of In, Ga and Zn alone. We found no measured barrier or rate that is known to be this defect's, so these values are unchecked. Models of films' anneals and transistors' drift that were built on like calculations have missed their tests against measurements.", "cell": {"atoms": "In56 W4 O96", "side_Å": 12.61, "film's_density_g/cm³": 7.04}, "site": "cell 5, site 85 (In4), an O that was chosen at random, apart from its cell's others, but its defect then led to a lower form of the cell, in which it needn't be a typical one", "charges": [{"charge": "+2", "start": {"vacant_O_site_in_the_perfect_film,_which_isn't_the_chosen_one": {"its_metals_(and_how_many_O_each_has)": "In at 2.08 Å (6 O), In at 2.11 Å (5 O), In at 2.12 Å (6 O)", "Bader_charge_e": -1.29, "electron's_potential_energy_over_the_mean_at_O_eV": 0.58}}, "search": "21 relaxations at neighbouring places, 39 NEBs and 40 saddles", "hops": [{"hop": "the vacancy moves", "saddles_on_the_way": 1, "film's_change": {"furthest_move": "O by 3.20 Å", "move_over_0.5_Å": "5 O and 4 In", "bonds_broken": "9 In–O", "bonds_made": "10 In–O"}, "saddle": {"its_unstable_mode_moves_most": "O", "moving_O's_metals": "In at 2.01 Å (5 O), In at 2.13 Å (6 O), In at 2.26 Å (6 O), In at 2.41 Å (6 O)", "atoms_within_3.5_Å_of_the_moving_O_xyz": "O 0.00 0.00 0.00; In 0.69 -1.30 -1.36; In 0.59 2.05 0.00; In -1.21 -1.30 1.41; O -0.18 1.50 1.88; In -2.15 0.70 -0.83; O -1.86 -1.42 -0.81; O -0.77 2.22 -1.66; O -2.53 0.39 1.33; O 2.57 1.10 0.84; O 2.56 -0.54 -1.77; O 0.22 -0.56 -3.24; O -0.71 -0.52 3.35", "imaginary_wavenumber_cm⁻¹": 70}, "end": {"metals_about_the_emptied_site": "In3"}, "end_over_the_start_eV": {"r²SCAN": -0.21, "HSE06": -0.18, "DD-PBE0": -0.18, "HISS": -0.15, "HSE06, relaxed": -0.18}, "barrier_eV": {"r²SCAN": 0.91, "HSE06": 0.9, "DD-PBE0": 0.9, "HISS": 0.94, "HSE06, relaxed": 0.89}, "barrier's_range_across_methods": {"eV": 0.05, "percent_of_their_mean": 5}, "zero-point_change_eV": -0.01, "rates": {"100 °C": {"prefactor_THz": 20.0, "log10_of_the_rate_per_second": {"r²SCAN": 1.0, "HSE06": 1.1, "DD-PBE0": 1.2, "HISS": 0.6, "HSE06, relaxed": 1.2}, "range_in_decades": 0.6}, "250 °C": {"prefactor_THz": 20.0, "log10_of_the_rate_per_second": {"r²SCAN": 4.5, "HSE06": 4.6, "DD-PBE0": 4.6, "HISS": 4.2, "HSE06, relaxed": 4.7}, "range_in_decades": 0.5}, "400 °C": {"prefactor_THz": 21.0, "log10_of_the_rate_per_second": {"r²SCAN": 6.5, "HSE06": 6.6, "DD-PBE0": 6.6, "HISS": 6.3, "HSE06, relaxed": 6.6}, "range_in_decades": 0.4}}}, {"hop": "the vacancy moves", "saddles_on_the_way": 1, "film's_change": {"furthest_move": "O by 2.78 Å", "move_over_0.5_Å": "4 O and 1 In", "bonds_broken": "5 In–O and 1 W–O", "bonds_made": "4 In–O"}, "saddle": {"its_unstable_mode_moves_most": "O", "moving_O's_metals": "In at 2.09 Å (6 O), In at 2.20 Å (6 O), W at 2.46 Å (6 O)", "atoms_within_3.5_Å_of_the_moving_O_xyz": "O 0.00 0.00 0.00; In -1.80 -1.03 0.27; In 0.14 -0.44 -2.15; W -0.04 1.42 2.01; O -1.46 0.05 2.11; O 2.18 1.53 -0.53; O 1.32 0.23 2.40; In 2.71 0.16 0.86; O -0.90 1.42 -2.41; O -2.20 -1.02 -1.93; O -3.10 0.77 0.02; O -1.07 2.80 1.19; O 2.97 -1.58 -0.18", "imaginary_wavenumber_cm⁻¹": 108}, "end": {"metals_about_the_emptied_site": "InW"}, "end_over_the_start_eV": {"r²SCAN": 0.18, "HSE06": 0.28, "DD-PBE0": 0.27, "HISS": 0.49}, "barrier_eV": {"r²SCAN": 0.92, "HSE06": 0.96, "DD-PBE0": 0.95, "HISS": 1.06, "HSE06, relaxed": 0.97}, "barrier's_range_across_methods": {"eV": 0.14, "percent_of_their_mean": 15}, "zero-point_change_eV": -0.04, "rates": {"100 °C": {"prefactor_THz": 92.0, "log10_of_the_rate_per_second": {"r²SCAN": 1.6, "HSE06": 1.0, "DD-PBE0": 1.1, "HISS": -0.3, "HSE06, relaxed": 0.8}, "range_in_decades": 1.9}, "250 °C": {"prefactor_THz": 84.0, "log10_of_the_rate_per_second": {"r²SCAN": 5.1, "HSE06": 4.7, "DD-PBE0": 4.8, "HISS": 3.7, "HSE06, relaxed": 4.5}, "range_in_decades": 1.4}, "400 °C": {"prefactor_THz": 81.0, "log10_of_the_rate_per_second": {"r²SCAN": 7.0, "HSE06": 6.7, "DD-PBE0": 6.8, "HISS": 6.0, "HSE06, relaxed": 6.6}, "range_in_decades": 1.1}}, "notes": ["At the end, relaxing in HSE06 led to another structure, with a move of 0.8 Å, so that has no value."]}, {"hop": "the vacancy moves", "saddles_on_the_way": 1, "film's_change": {"furthest_move": "O by 2.56 Å", "move_over_0.5_Å": "7 O and 2 In", "bonds_broken": "9 In–O", "bonds_made": "9 In–O"}, "saddle": {"its_unstable_mode_moves_most": "O", "moving_O's_metals": "In at 2.09 Å (5 O), In at 2.22 Å (5 O), In at 2.33 Å (6 O)", "atoms_within_3.5_Å_of_the_moving_O_xyz": "O 0.00 0.00 0.00; In 0.33 0.46 -2.02; In -1.56 -1.23 0.99; In 0.34 1.21 1.95; O -1.69 0.61 1.90; In -2.19 1.77 0.08; O -1.32 -2.43 -0.65; O 1.28 2.22 -1.30; In 0.72 -2.81 -0.68; O -0.50 2.93 0.92; O -1.12 -0.72 -3.05; In 2.84 1.89 -0.01; O 2.26 -1.79 1.90; O 2.50 1.34 2.01; O 2.40 -2.01 -1.54", "imaginary_wavenumber_cm⁻¹": 80}, "end": {"metals_about_the_emptied_site": "In3"}, "end_over_the_start_eV": {"r²SCAN": 0.11, "HSE06": 0.28, "DD-PBE0": 0.27, "HISS": 0.51, "HSE06, relaxed": 0.28}, "barrier_eV": {"r²SCAN": 0.95, "HSE06": 1.07, "DD-PBE0": 1.05, "HISS": 1.27, "HSE06, relaxed": 1.07}, "barrier's_range_across_methods": {"eV": 0.32, "percent_of_their_mean": 30}, "zero-point_change_eV": -0.05, "rates": {"100 °C": {"prefactor_THz": 150.0, "log10_of_the_rate_per_second": {"r²SCAN": 1.4, "HSE06": -0.2, "DD-PBE0": 0.0, "HISS": -3.0, "HSE06, relaxed": -0.3}, "range_in_decades": 4.4}, "250 °C": {"prefactor_THz": 130.0, "log10_of_the_rate_per_second": {"r²SCAN": 5.0, "HSE06": 3.9, "DD-PBE0": 4.0, "HISS": 1.9, "HSE06, relaxed": 3.8}, "range_in_decades": 3.1}, "400 °C": {"prefactor_THz": 130.0, "log10_of_the_rate_per_second": {"r²SCAN": 7.0, "HSE06": 6.1, "DD-PBE0": 6.3, "HISS": 4.6, "HSE06, relaxed": 6.1}, "range_in_decades": 2.4}}}]}, {"charge": "0", "start": {"vacant_O_site_in_the_perfect_film": {"its_metals_(and_how_many_O_each_has)": "In at 2.02 Å (5 O), In at 2.08 Å (6 O), In at 2.21 Å (6 O), In at 2.23 Å (6 O)", "Bader_charge_e": -1.28, "electron's_potential_energy_over_the_mean_at_O_eV": -0.12}, "trapped_electrons": {"of_the_highest_filled_level": "In with 3 O has 22% (and gains 0.80 e), In with 5 O has 7% (and gains 0.23 e)", "closest_of_those_metals": "In–In at 3.08 Å, against 3.57 in the perfect film"}}, "search": "15 relaxations at neighbouring places, 16 NEBs and 15 saddles", "ionising": "It can give electrons to the conduction band. In r²SCAN the lowest such way found has its top 0.42 eV over the start. That is only an upper bound, and has no rate, since the band lies well over its true edge at this k-point.", "hops": "None with a converged saddle and its electrons trapped all the way was found within about 3.5 eV, which doesn't show that there is none.", "notes": ["The search went on past any minimum in which its electrons stayed on the same two metals, or in the same lone pair of a Sn, Sb or Ge, and counted that as its own site."]}], "note_on_the_runs": "A run of rough relaxations has up to four, with the time of all and the steps of the longest.", "run_times": ["rough r²SCAN relaxations of a search, in our DFT code, 22 runs (155 atoms): 120 to 1,180 s each on 4 vCPUs (AMD EPYC, Intel Xeon).", "rough r²SCAN bands, with their saddles and descents, in our DFT code, 124 runs (155 atoms): 148 to 8,562 s each on 4 vCPUs (AMD EPYC, Intel Xeon).", "r²SCAN saddle search and single point, in our DFT code, 4 runs (155 atoms): 339 to 1,344 s each on 8 vCPUs (Intel Xeon).", "single points in HSE06, DD-PBE0, HISS, with the search for lower states, in our DFT code, 6 runs (155 atoms): 39 to 67 s each on one H100.", "HSE06 saddle search and single point, in our DFT code, 3 runs (155 atoms): 31 to 35 s each on one H100.", "r²SCAN relaxation and single point, in our DFT code, 3 runs (155 atoms): 235 to 570 s each on 8 vCPUs (AMD EPYC, Intel Xeon).", "HSE06 relaxation and single point, in our DFT code, 3 runs (155 atoms): 25 to 36 s each on one H100.", "the whole cell's rough r²SCAN force constants, by finite differences, in our DFT code, 4 runs (155 atoms): 152 to 169 s each on one H100."]}